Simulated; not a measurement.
{"material": "P6/mmm MgB₂(0001) on Pna2₁ ZnGeN₂(100)", "family": "metals on semiconductors and insulators", "design": {"substrate": "ZnGeN2", "film": "MgB2", "fit": 1}, "method": "One abrupt interface between two stoichiometric slabs in vacuum, at 0 K, with the film strained to the substrate. Indices are on the axes of each space group's standard setting. Each crystal was relaxed beforehand in r²SCAN+rVV10 in VASP. The learned potential PET-MAD ranked its faces and endings, and with D3 chose the arrangement, and but for magnetic metals and some other magnets set the film's thinning and inner displacements and each slab's far face, which DFT holds as they are. r²SCAN+rVV10 in our DFT code (PAW, 480 eV, dipole correction) relaxed up to 6 Å on each side of the interface, and the same atoms of each slab alone, for up to three pairs of endings. The values are those of the pair with the highest work of separation less the cost of its two cuts, which is the potential's less what the bare slabs gain in DFT. Band edges are those of the unstrained bulk crystals in HSE06, plus any spin–orbit shift from r²SCAN in VASP, lined up by the atoms' potentials in each slab's middle, and followed to the interface along any field there.", "check_against_measurements": {"summary": "The barriers were compared with published measurements on 249 pairs, whatever face was measured and with a pair's two barriers related by its measured gap, and were 0.45 eV off for electrons and 0.53 for holes (root mean square), with the largest misses on wide gaps. Their differences between two substrates under one metal beat predicting none, though for electrons only narrowly without the gaps of over 5 eV, but those between two metals on one substrate didn't: they were 0.44 eV off against 0.38, though 70% of those measured at 0.2 eV or more had the right sign. The works were compared with those of 62 pairs, mostly from liquid drops on ceramics or glass and then raised by 28% (the median by which the solid metals' calculated surface energies exceed their liquids' measured surface tensions), and were 0.76 J/m² too high on average, most of all on nitrides, SiC and diamond, and their differences were worse than predicting none (1.04 against 0.54 J/m²). The dipole is unchecked. Where two metals' barriers were calculated to differ by 0.65 eV or more, the measured difference was typically a third of that, so a ranking of metals is the calculation's, and may not hold in real contacts. The 25 electron barriers that were calculated at 0.6 eV or less, with 1.5 eV or more for holes, were 0.5 eV too low on average. About a fifth of the library was added after this comparison: most of its magnets, ordered alloys and semimetals, every crystal of over 24 atoms, and those with Pr, Nd or a noble gas. Eleven electron barriers with those metals, seven of them Cr's, were then 0.77 eV off, or 0.43 without Cr on BN, which was 2.2 eV too low. Three more were stopped unfinished.", "properties": {"electron barrier": {"bar": "missed, with an error in a change of substrate of 0.63 eV, against a bar of 0.40 and 1.31 for predicting no change", "least_change_taken_as_resolved": "0.65 eV"}, "hole barrier": {"bar": "missed, with an error in a change of substrate of 0.80 eV, against a bar of 0.40 and 1.71 for predicting no change", "least_change_taken_as_resolved": "0.8 eV"}}, "failed": {"a barrier's change between two metals on one substrate": "an error of 0.44 eV, against a bar of 0.40 and 0.38 for predicting no change", "work of separation": "an error in a change of 1.04 J/m², against a bar of 0.45 and 0.54 for predicting no change"}}, "known_limit": "Against measurements of liquid metals on crystals with a gap, this method's works of separation did worse than predicting no change. They are those of ideal, clean faces, and can be many times the measured ones, above all on diamond, SiC and nitrides.", "warnings": ["Nothing tests how far the two crystals would react in time, or whether this interface could be grown. Other faces, endings or oxygen contents can give very different values."], "substrate": {"formula": "ZnGeN2", "space_group": "Pna2_1", "lattice_lengths_A": [5.439, 6.42, 5.182], "face": "(100)", "cells_in_the_ending": 1, "outer_planes_before_relaxing": "ZnGeN₂, ZnGeN₂ at 1.0 Å, ZnGeN₂ at 2.8 Å", "on_the_relaxed_bare_face": "each element's outermost atom lies at a depth of 0.0 Å for N, 0.3 Å for Zn and 0.5 Å for Ge", "hse06_gap_eV": 3.26, "r2scan_rvv10_gap_without_spin_orbit_coupling_eV": 2.27, "spin_orbit_coupling_included": true, "bare_ionisation_energy_eV": 6.77, "bare_electron_affinity_eV": 3.5}, "film": {"formula": "MgB2", "space_group": "P6/mmm", "lattice_lengths_A": [3.068, 3.068, 3.491], "face": "(0001)", "cells_in_the_ending": 1, "outer_planes_before_relaxing": "B₂, Mg at 1.7 Å", "on_the_relaxed_bare_face": "each element's outermost atom lies at a depth of 0.0 Å for B and 1.9 Å for Mg", "note": "The lattice lengths are the unstrained crystal's, and the bare levels the strained film's.", "bare_work_function_eV": 5.83}, "fit": "4 cells of MgB₂(0001) on 1 of ZnGeN₂(100), with [1-100] along [001], in 33.3 Å² and 104 atoms; the film is strained by +4.6% and −2.5% in the plane and +0.0% along its normal", "values": {"electron_barrier_eV": 0.67, "hole_barrier_eV": 2.59, "work_of_separation_J_per_m2": 2.77, "shortest_distance_across_A": 1.59, "interface_dipole_eV": 1.65}, "standard_errors": {}, "definitions": {"electron_barrier_eV": "The substrate's conduction edge less the Fermi level.", "hole_barrier_eV": "The Fermi level less the substrate's valence edge.", "work_of_separation_J_per_m2": "The energy to part the interface into two relaxed slabs, with the film still strained.", "shortest_distance_across_A": "The shortest distance between an atom of the substrate and one of the film.", "interface_dipole_eV": "How far joining raises the film's levels against the substrate's, from where a common vacuum level puts them."}, "search": ["the learned potential PET-MAD, with D3's dispersion, relaxed 32 placings of 2 pairs of endings, and has a work of separation of 2.96 J/m² for this one", "ZnGeN₂ ends, before relaxing and in one cell of its face, in ZnGeN₂, ZnGeN₂ at 1.0 Å, ZnGeN₂ at 2.8 Å", "MgB₂ ends, before relaxing and in one cell of its face, in B₂, Mg at 1.7 Å"], "other_endings": ["in the same DFT with MgB₂ ending in Mg, B₂ at 1.7 Å, which ranks 0.38 J/m² behind: electron barrier 0.69 eV, hole barrier 2.58 eV, dipole +0.06 eV and work of separation 2.49 J/m², with a bare work function of 4.25 eV for MgB₂ and Mg–N nearest across (its joined cell's furthest atom, of Zn, moved 0.29 Å)"], "bonding": "shortest distance across 1.59 Å (B–N, the film's atom first); contacts within 1.17 times their covalent radii and 0.7 Å of both atoms' shortest: B–N 9.0 per nm² at 1.59–1.67 Å, B–Ge 6.0 per nm² at 2.10–2.31 Å, B–Zn 6.0 per nm² at 2.17–2.27 Å", "structure": {"cell_A": [[5.182, 0.0, 0.0], [0.0, 6.42, 0.0], [0.0, 0.0, 44.8]], "symbols": "N Zn Ge N N Ge Zn N N Zn Ge N N Ge Zn N N Zn Ge N N Ge Zn N N Zn Ge N N Ge Zn N N Zn Ge N N Ge Zn N N Zn Ge N N Ge Zn N N Zn Ge N N Ge Zn N Mg B B Mg B B Mg B B Mg B B Mg B B Mg B B Mg B B Mg B B Mg B B Mg B B Mg B B Mg B B Mg B B Mg B B Mg B B Mg B B", "substrate_atoms": 56, "positions_from_the_learned_potential_A": [[0.56, 5.56, 6.87], [2.41, 5.64, 7.16], [2.47, 2.46, 7.37], [0.74, 2.5, 7.13], [3.35, 3.98, 7.72], [0.04, 4.11, 7.75], [0.0, 0.76, 7.77], [3.17, 0.9, 7.96], [0.54, 4.1, 9.61], [2.57, 4.03, 9.75], [2.58, 0.79, 9.78], [0.73, 0.71, 9.8], [3.34, 5.7, 10.51], [0.02, 5.6, 10.55], [0.01, 2.41, 10.59], [3.15, 2.32, 10.67], [0.56, 5.52, 12.34], [2.6, 5.62, 12.42], [2.59, 2.41, 12.45], [0.73, 2.5, 12.51], [3.32, 3.92, 13.23], [5.18, 4.01, 13.29], [0.0, 0.8, 13.32], [3.15, 0.9, 13.4], [0.56, 4.11, 15.06], [2.6, 4.01, 15.13], [2.59, 0.8, 15.17], [0.73, 0.71, 15.23], [3.32, 5.71, 15.95], [5.18, 5.62, 16.01], [0.0, 2.41, 16.04], [3.15, 2.31, 16.12], [0.56, 5.52, 17.78], [2.6, 5.62, 17.85], [2.59, 2.41, 17.89], [0.73, 2.5, 17.95], [3.32, 3.92, 18.67], [5.18, 4.01, 18.73], [0.0, 0.8, 18.76], [3.15, 0.9, 18.84], [0.57, 4.11, 20.48], [2.6, 4.01, 20.57], [2.59, 0.81, 20.61], [0.74, 0.7, 20.65], [3.33, 5.73, 21.44], [0.01, 5.62, 21.42], [5.18, 2.41, 21.42], [3.16, 2.31, 21.58], [0.59, 5.52, 23.17], [2.58, 5.55, 23.31], [2.55, 2.41, 23.34], [0.72, 2.51, 23.26], [3.32, 3.92, 24.2], [0.07, 4.01, 24.21], [0.08, 0.78, 24.17], [3.29, 1.13, 24.55], [4.51, 3.63, 37.93], [1.06, 3.63, 36.3], [0.2, 5.23, 36.3], [4.51, 3.63, 34.55], [1.06, 3.63, 32.86], [0.2, 5.23, 32.86], [4.52, 3.63, 31.11], [1.06, 3.63, 29.41], [0.2, 5.23, 29.42], [4.5, 3.61, 27.69], [1.04, 3.65, 26.04], [0.17, 5.26, 26.14], [4.51, 0.42, 37.93], [1.06, 0.42, 36.3], [0.2, 2.02, 36.3], [4.51, 0.42, 34.55], [1.06, 0.42, 32.86], [0.2, 2.02, 32.86], [4.52, 0.42, 31.11], [1.07, 0.42, 29.41], [0.2, 2.03, 29.4], [4.49, 0.46, 27.74], [1.04, 0.43, 26.1], [0.24, 1.99, 26.1], [1.92, 5.23, 37.93], [3.65, 5.23, 36.3], [2.79, 0.42, 36.3], [1.92, 5.24, 34.55], [3.65, 5.23, 32.86], [2.79, 0.42, 32.86], [1.92, 5.23, 31.11], [3.66, 5.24, 29.37], [2.78, 0.42, 29.41], [1.91, 5.22, 27.7], [3.67, 5.26, 26.1], [2.73, 0.32, 25.78], [1.92, 2.02, 37.93], [3.65, 2.02, 36.3], [2.79, 3.63, 36.3], [1.92, 2.03, 34.55], [3.65, 2.02, 32.86], [2.79, 3.63, 32.86], [1.92, 2.02, 31.11], [3.65, 2.03, 29.4], [2.78, 3.62, 29.39], [1.97, 2.03, 27.66], [3.69, 2.0, 25.85], [2.83, 3.66, 25.75]], "relaxed_positions_A": [[0.56, 5.56, 6.87], [2.41, 5.64, 7.16], [2.47, 2.46, 7.37], [0.74, 2.5, 7.13], [3.35, 3.98, 7.72], [0.04, 4.11, 7.75], [0.0, 0.76, 7.77], [3.17, 0.9, 7.96], [0.54, 4.1, 9.61], [2.57, 4.03, 9.75], [2.58, 0.79, 9.78], [0.73, 0.71, 9.8], [3.34, 5.7, 10.51], [0.02, 5.6, 10.55], [0.01, 2.41, 10.59], [3.15, 2.32, 10.67], [0.56, 5.52, 12.34], [2.6, 5.62, 12.42], [2.59, 2.41, 12.45], [0.73, 2.5, 12.51], [3.32, 3.92, 13.23], [5.18, 4.01, 13.29], [0.0, 0.8, 13.32], [3.15, 0.9, 13.4], [0.56, 4.11, 15.06], [2.6, 4.01, 15.13], [2.59, 0.8, 15.17], [0.73, 0.71, 15.23], [3.32, 5.71, 15.95], [5.18, 5.62, 16.01], [0.0, 2.41, 16.04], [3.15, 2.31, 16.12], [0.56, 5.52, 17.78], [2.6, 5.62, 17.85], [2.59, 2.41, 17.89], [0.73, 2.5, 17.95], [3.32, 3.92, 18.67], [5.18, 4.01, 18.73], [0.0, 0.8, 18.76], [3.15, 0.9, 18.84], [0.57, 4.12, 20.48], [2.6, 4.01, 20.58], [2.59, 0.81, 20.61], [0.74, 0.7, 20.64], [3.33, 5.73, 21.44], [0.02, 5.61, 21.43], [5.18, 2.41, 21.42], [3.16, 2.31, 21.58], [0.59, 5.51, 23.18], [2.6, 5.59, 23.34], [2.56, 2.41, 23.34], [0.72, 2.51, 23.25], [3.32, 3.93, 24.19], [0.08, 4.0, 24.21], [0.11, 0.78, 24.18], [3.29, 1.13, 24.53], [4.51, 3.63, 38.04], [1.06, 3.63, 36.41], [0.19, 5.23, 36.4], [4.51, 3.63, 34.66], [1.06, 3.63, 32.97], [0.19, 5.23, 32.97], [4.51, 3.63, 31.22], [1.04, 3.63, 29.47], [0.21, 5.22, 29.48], [4.49, 3.62, 27.71], [1.03, 3.65, 26.05], [0.19, 5.24, 26.15], [4.51, 0.42, 38.04], [1.06, 0.42, 36.41], [0.19, 2.02, 36.4], [4.51, 0.42, 34.66], [1.06, 0.42, 32.97], [0.19, 2.02, 32.97], [4.51, 0.42, 31.22], [1.05, 0.41, 29.47], [0.2, 2.02, 29.47], [4.5, 0.45, 27.76], [1.03, 0.44, 26.11], [0.23, 1.97, 26.11], [1.92, 5.23, 38.04], [3.65, 5.23, 36.41], [2.78, 0.42, 36.4], [1.92, 5.23, 34.66], [3.65, 5.23, 32.97], [2.78, 0.42, 32.97], [1.92, 5.23, 31.22], [3.63, 5.23, 29.43], [2.79, 0.41, 29.46], [1.9, 5.22, 27.73], [3.65, 5.27, 26.09], [2.73, 0.3, 25.78], [1.92, 2.02, 38.04], [3.65, 2.02, 36.41], [2.78, 3.63, 36.4], [1.92, 2.02, 34.66], [3.65, 2.02, 32.97], [2.78, 3.63, 32.97], [1.92, 2.02, 31.22], [3.63, 2.02, 29.45], [2.79, 3.62, 29.43], [1.95, 2.0, 27.69], [3.67, 2.0, 25.87], [2.83, 3.63, 25.76]], "largest_force_eV_per_A": 0.078}, "run_times": ["structure search with the learned potential PET-MAD and D3 (104 atoms): 179 s on 16 vCPUs (AMD EPYC).", "r²SCAN+rVV10 potentials and edges of a bulk crystal in our DFT code (16 atoms): 10 s on 16 vCPUs (AMD EPYC).", "HSE06 band edges of a bulk crystal in our DFT code (16 atoms): 16 s on 16 vCPUs (AMD EPYC).", "r²SCAN+rVV10 relaxation of a slab in our DFT code, 5 runs (48 to 104 atoms): 61 to 229 s each on 16 vCPUs (AMD EPYC, Intel Xeon).", "r²SCAN+rVV10 single point of a slab in our DFT code, 5 runs (48 to 104 atoms): 34 to 247 s each on 16 vCPUs (Intel Xeon)."]}